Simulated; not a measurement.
{"formula": "Cm2H4Te", "space_group": "R-3m", "property": "magnetic ground state among collinear orders", "method": {"name": "r²SCAN", "program": "dft", "known_error": "On compounds of Ce, Yb and the actinides in our tests, it told rightly whether a magnet has a net moment or is an antiferromagnet in 29 of 41, and gave moments to 30 of 43 that have no magnetic order."}, "notes": ["The moments are spins alone, and a site's is that within a sphere whose radius is about 0.4 of its atom's shortest bond.", "The values with spin–orbit coupling rest on a further run, with no atom moved and the spins started along c. All the others leave it out.", "Nearly all the compounds of Cm from which the hull is built are copies of like elements' compounds, so a missing competing phase is likelier than usual.", "The gap in r²SCAN is typically 20 to 30% too narrow, by our tests.", "With spin–orbit coupling a gap in r²SCAN is usually too narrow, so it needn't be nearer the real one than the gap without."], "caution": "Some of these results are doubtful; see the notes after them.", "values": {"magnetic_order": "antiferromagnetic", "kind_of_order_is_decided_in_this_method": true, "net_moment_μB_per_formula_unit": 0.0, "site_moments_μB": {"Cm": [6.31, -6.31]}, "with_spin_orbit": {"sizes_of_spin_moments_μB": {"Cm": 6.13}}, "without_it_on_the_same_k_points": {"sizes_of_spin_moments_μB": {"Cm": 6.31}}, "list_of_orders": [{"order": "the ground state's order (spins opposed in 2/3 of the Cm–Cm pairs at 3.94 Å, 1/3 at 3.96 Å, 1/3 at 4.99 Å and all at 6.36 Å)", "energy_meV_per_magnetic_atom": -8.4}, {"order": "spins opposed in 2/3 of the Cm–Cm pairs at 3.94 Å, 2/3 at 3.96 Å, 1/3 at 4.99 Å and all at 6.36 Å", "energy_meV_per_magnetic_atom": -7.2}, {"order": "spins opposed in none of the Cm–Cm pairs at 3.94 Å, all at 3.96 Å, all at 4.99 Å and all at 6.36 Å", "energy_meV_per_magnetic_atom": -5.6}, {"order": "spins opposed in none of the Cm–Cm pairs at 3.94 Å, none at 3.96 Å, all at 4.99 Å and all at 6.36 Å", "energy_meV_per_magnetic_atom": -4.8}, {"order": "parallel spins", "energy_meV_per_magnetic_atom": 0}]}, "structure": {"cell": {"a": 3.934, "c": 23.079}, "sites": [["Cm", "6c", 0, 0, 0.237], ["H", "6c", 0, 0, 0.1381], ["H", "6c", 0, 0, 0.4361], ["Te", "3a", 0, 0, 0]], "relaxed_in": "r²SCAN", "starting_structure": "a guess, made by putting other elements into a known structure and scaling its cell"}, "ground_state": {"method": "r²SCAN", "program": "dft", "energy_above_hull_meV_per_atom": 10}, "notes_on_the_results": {"notes": ["By their coarse meshes of k-points, the list's energies can be several meV off.", "Spins are opposed in 2/3 of the Cm–Cm pairs at 3.93 Å and in 1/3 at 3.96 Å. The spins form alternating (012) layers, 3.3 Å apart. The pairs that Te bridges at over 140° are Cm–Te–Cm at 6.36 Å (180°), all opposed.", "This is the lowest state found from eight collinear starts. The list's distances and energies, per Cm, are from rougher runs with fewer k-points, on the structure relaxed from parallel spins. With the two compared states relaxed and with the full k-points, this state lies 8.0 meV per Cm below parallel spins. The list leaves out further states, from −2.0 up."]}}